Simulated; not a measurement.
{"film": "amorphous InGaZnO₄", "defect": "one H in an oxygen vacancy", "series": "Single H atoms in oxygen vacancies in amorphous InGaZnO₄, from site to site", "method": "Plane-wave PAW DFT in our DFT code, at the one k-point (¼, ¼, ¼) and at the film's own fixed lattice. r²SCAN found the structures, with the middle of a smooth cutoff at 330 eV in the searches and then at 540 eV. HSE06, DD-PBE0 and HISS are single points at those structures, at 510 eV. DD-PBE0 has 1/ε∞ = 0.276 of exact exchange, by the film's calculated ε∞, and HISS is a double range-separated hybrid. An even number of electrons was relaxed without spin, and then tested for a lower magnetic state in r²SCAN, but in the hybrids only at saddles with a narrow gap. \"HSE06, relaxed\" is no single point, but has each structure converged again in HSE06. At each charge DFT relaxed starting structures about the site, and for a full shell that stayed there a learned potential proposed more. The lowest form at the site was taken, which needn't be the lowest in the cell. Where hops were searched, it then settled, step by step, into any lower minimum that it reaches with its electrons kept, either over less than 0.2 eV or, if that minimum is no hop away, by a way no higher than its lowest hop. Values are for the settled form unless they say otherwise. Only forms with the H on metal were searched, and a hydroxyl beside trapped electrons may lie lower. Further electrons count as the defect's if a metal within 4.2 Å of the H has a good share of them, so their trap may be a new bond beside it. Some starts at −1 moved metals or an O by 1 to 3 Å to make room for one, and how fast such a form arises is unknown. The learned potential followed up only the first round of those starts, and only where that gave a new or lower form. A hop moves an O or H by over 1.5 Å to another site, or changes what an H is bonded to. It keeps any trapped electrons at every minimum and saddle on its way, and in r²SCAN has a barrier back of at least 0.15 eV. Its barrier is r²SCAN's highest saddle over the start, with no zero-point energy or correction for images. Where it has several, those within 0.1 eV of that one were tested too, and some lower ones, as where its prefactor is large. Its rate adds the waiting time over any of them that lengthens the wait by a quarter or more in some method. An untested one may still be the slowest. A rate is along that one way, and counts no time in any minimum but the start. A hop's end may fall further. A single hop may be undone, so these aren't the activation energies of diffusion. Climbing-image nudged elastic bands (NEBs) ran towards the likeliest neighbouring minima. A saddle was sought at each hump, and any that converged was relaxed down both sides, until saddles, or NEBs with no hump, joined the two ends, or a few rounds had run. The lowest hops found are given, with each sort of end in turn. Rates are from harmonic transition-state theory with quantum modes and no thermal expansion, times Skodje and Truhlar's tunnelling factor for a parabolic barrier. A prefactor is one saddle's rate divided by exp(−barrier/kT), so it includes the zero-point energy, which the barrier leaves out. Every method's rate has r²SCAN's prefactor, in which any other mode within 15 cm⁻¹ of zero counts as 15. The modes are the whole cell's, at the lower cutoff. Structures and charges are r²SCAN's. In, Ga and Zn count as bonded to O within 2.65, 2.35 and 2.5 Å, and to H within 2.45, 2.2 and 2.25. A bond to O is broken or made if it passes that by 0.15 Å on both sides. Coordinates are in Å from the O, the vacant site, the H or the middle of two H.", "film's_making": "The film is modelled by 8 cubic, periodic and stoichiometric cells of 168 atoms, with no surface and no hydrogen of their own. A learned potential cooled each from a melt, at 10 K/ps from 1,900 to 700 K, at no pressure. r²SCAN relaxed the cells to zero pressure, though a cube keeps a shear stress of about 1 GPa, and aged them: it put a vacancy (neutral, and +2) or a proton at each O, or a hydride beside each metal atom, relaxed, undid that and relaxed again, and kept any form that was over 0.04 eV lower with no O–O or metal–metal bond. A wider search can still find lower ones. A sputtered or ALD film isn't made so, and its structure may differ.", "known_errors": "At 34 sites r²SCAN's search was repeated with twice the effort and another seed. Of their 50 lowest barriers, 37 stayed within 0.05 eV. The rest moved by a median of 24%, and three several-fold, mostly as the defect began in another form. At the full cutoff and with opposite finite differences, 12 hops' r²SCAN prefactors moved by 0.08 of a decade (root mean square; 20%), but the harmonic approximation itself wasn't tested. Converged again in cells eight times as large, in r²SCAN at the lower cutoff, 61 barriers moved by 0.10 eV (root mean square; 12% of their mean), and most where the defect rearranges the film widely. Nine more had saddles whose filled level lay over r²SCAN's conduction edge or within 0.3 eV of it, and at least four of those ionised. Even with their electrons kept at the defect, the nine fell by 25% on average (17% in HSE06 at those structures), and two by over 75%. At the same structures, 31 r²SCAN barriers differed in VASP by 0.05 eV (root mean square; 6%). Against the RPA at the same structures, 36 barriers of defects with H were on average 12% lower in r²SCAN, and 7 to 8% in HSE06 and DD-PBE0, while HISS's scattered by 12%. For 24 of bare vacancies, the root mean square difference was 5% in HSE06 and DD-PBE0, 10% in r²SCAN and 14% in HISS.", "lab_check": "We found no measured barrier or rate that is known to be this defect's, so these values are unchecked. Models of films' anneals and transistors' drift that were built on like calculations have missed their tests against measurements.", "cell": {"atoms": "In24 Ga24 Zn24 O96", "side_Å": 12.92, "film's_density_g/cm³": 5.84}, "site": "cell 3, site 110 (In2Zn), an O that was chosen at random, apart from its cell's others", "charges": [{"charge": "+1", "start": {"vacant_O_site_in_the_perfect_film": {"its_metals_(and_how_many_O_each_has)": "Zn at 1.96 Å (4 O), In at 2.03 Å (5 O), In at 2.08 Å (5 O)", "Bader_charge_e": -1.25, "electron's_potential_energy_over_the_mean_at_O_eV": 0.21}, "hydrogen_is": "H on metal", "hydrogen": [{"nearest_O_Å": 2.646, "its_metals": "In at 1.84 Å (4 O), In at 2.00 Å (4 O)", "Bader_charge_e": -0.4}]}, "search": "49 relaxations at neighbouring places, 33 NEBs and 37 saddles", "hops": [{"hop": "from H on metal to a hydroxyl", "saddles_on_the_way": 1, "H_moves_Å": [1.64], "film's_change": {"furthest_move": "Zn by 0.84 Å", "move_over_0.5_Å": "1 Zn", "bonds_made": "1 Zn–O"}, "saddle": {"its_unstable_mode_moves_most": "H", "hydrogen": [{"nearest_O_Å": 1.459, "its_metals": "In at 1.93 Å (4 O)", "Bader_charge_e": 0.01}], "atoms_within_3.5_Å_of_the_moving_H_xyz": "H 0.00 0.00 0.00; O 0.14 1.18 -0.85; In -0.20 -1.88 -0.40; Zn 2.00 1.55 -0.42; In -0.29 -0.87 2.47; Ga -1.16 2.50 -0.26; O 0.53 -1.26 -2.47; O -1.27 2.13 1.52; In -0.25 0.77 -2.87; O 1.86 2.34 1.23; O -1.85 -2.31 -1.61; O -0.60 -2.97 1.57; Ga 0.36 2.44 2.36; O -2.63 1.94 -1.14; O 0.55 0.88 3.34", "imaginary_wavenumber_cm⁻¹": 1157}, "end": {"hydrogen_is": "a hydroxyl", "hydrogen": [{"nearest_O_Å": 0.983, "next_O_Å": 2.79, "between_those_O_Å": 3.02, "nearest_O's_metals": "Ga at 2.02 Å (4 O), Zn at 2.07 Å (4 O), In at 2.14 Å (5 O)", "Bader_charge_e": 0.56}], "trapped_electrons": {"of_the_highest_filled_level": "In with 4 O has 20% (and gains 0.71 e), In with 4 O has 12% (and gains 0.39 e)", "closest_of_those_metals": "In–In at 2.83 Å, against 3.21 in the perfect film"}}, "end_over_the_start_eV": {"r²SCAN": 0.02, "HSE06": -0.01, "DD-PBE0": 0.01, "HISS": 0.1, "HSE06, relaxed": 0.0}, "barrier_eV": {"r²SCAN": 0.8, "HSE06": 0.85, "DD-PBE0": 0.89, "HISS": 1.04, "HSE06, relaxed": 0.85}, "barrier's_range_across_methods": {"eV": 0.24, "percent_of_their_mean": 27}, "zero-point_change_eV": -0.06, "rates": {"100 °C": {"prefactor_THz": 46.0, "log10_of_the_rate_per_second": {"r²SCAN": 2.9, "HSE06": 2.1, "DD-PBE0": 1.6, "HISS": -0.4, "HSE06, relaxed": 2.1}, "range_in_decades": 3.2, "H's_rate_over_D's": 3.1}, "250 °C": {"prefactor_THz": 19.0, "log10_of_the_rate_per_second": {"r²SCAN": 5.6, "HSE06": 5.1, "DD-PBE0": 4.7, "HISS": 3.3, "HSE06, relaxed": 5.0}, "range_in_decades": 2.3, "H's_rate_over_D's": 2.0}, "400 °C": {"prefactor_THz": 14.0, "log10_of_the_rate_per_second": {"r²SCAN": 7.1, "HSE06": 6.7, "DD-PBE0": 6.5, "HISS": 5.4, "HSE06, relaxed": 6.7}, "range_in_decades": 1.8, "H's_rate_over_D's": 1.7}}}, {"hop": "from H on metal to a hydroxyl", "saddles_on_the_way": 2, "H_moves_Å": [3.33], "film's_change": {"furthest_move": "O by 0.84 Å", "move_over_0.5_Å": "6 O and 1 In", "bonds_broken": "2 In–O, 1 Ga–O and 1 Zn–O", "bonds_made": "1 In–O and 1 Zn–O"}, "saddle": {"its_unstable_mode_moves_most": "H", "hydrogen": [{"nearest_O_Å": 1.631, "its_metals": "In at 1.90 Å (4 O)", "Bader_charge_e": -0.02}], "atoms_within_3.5_Å_of_the_moving_H_xyz": "H 0.00 0.00 0.00; O 1.11 -1.19 -0.07; In -1.72 0.10 -0.80; O -1.40 -1.98 -1.10; In -0.97 -2.52 0.87; O -2.54 -1.02 1.29; O 1.09 1.37 2.56; Zn 0.06 3.05 -0.70; Ga 2.16 -1.85 1.34; O -1.31 0.56 -2.92; O 0.47 -2.21 2.35; In -2.21 0.87 2.32; In 2.51 -1.71 -1.59", "imaginary_wavenumber_cm⁻¹": 1084}, "end": {"hydrogen_is": "a hydroxyl", "hydrogen": [{"nearest_O_Å": 1.02, "next_O_Å": 1.51, "between_those_O_Å": 2.53, "nearest_O's_metals": "Ga at 1.89 Å (5 O), In at 2.08 Å (5 O)", "Bader_charge_e": 0.64}], "trapped_electrons": {"of_the_highest_filled_level": "In with 3 O has 23% (and gains 0.71 e), In with 4 O has 14% (and gains 0.40 e)", "closest_of_those_metals": "In–In at 2.79 Å, against 3.21 in the perfect film"}}, "end_over_the_start_eV": {"r²SCAN": -1.36, "HSE06": -1.63, "DD-PBE0": -1.64, "HISS": -1.71, "HSE06, relaxed": -1.63}, "barrier_eV": {"r²SCAN": 1.31, "HSE06": 1.37, "DD-PBE0": 1.42, "HISS": 1.63, "HSE06, relaxed": 1.35}, "barrier's_range_across_methods": {"eV": 0.32, "percent_of_their_mean": 23}, "zero-point_change_eV": -0.1, "rates": {"100 °C": {"prefactor_THz": 4300.0, "log10_of_the_rate_per_second": {"r²SCAN": -2.1, "HSE06": -2.8, "DD-PBE0": -3.6, "HISS": -6.4, "HSE06, relaxed": -2.6}, "range_in_decades": 4.3, "H's_rate_over_D's": 2.8}, "250 °C": {"prefactor_THz": 1700.0, "log10_of_the_rate_per_second": {"r²SCAN": 2.6, "HSE06": 2.1, "DD-PBE0": 1.5, "HISS": -0.5, "HSE06, relaxed": 2.2}, "range_in_decades": 3.1, "H's_rate_over_D's": 1.9}, "400 °C": {"prefactor_THz": 1200.0, "log10_of_the_rate_per_second": {"r²SCAN": 5.3, "HSE06": 4.8, "DD-PBE0": 4.4, "HISS": 2.9, "HSE06, relaxed": 5.0}, "range_in_decades": 2.4, "H's_rate_over_D's": 1.7}}, "notes": ["Its prefactor is unusually large, as the modes are much softer at the saddle. The harmonic rate may be too high, or another of its saddles may limit it."]}, {"hop": "from H on metal to a hydroxyl", "saddles_on_the_way": 1, "H_moves_Å": [3.33], "film's_change": {"furthest_move": "O by 0.57 Å", "move_over_0.5_Å": "1 O", "bonds_broken": "2 In–O", "bonds_made": "1 Zn–O"}, "saddle": {"its_unstable_mode_moves_most": "H", "hydrogen": [{"nearest_O_Å": 1.518, "its_metals": "In at 1.79 Å (4 O), In at 1.99 Å (4 O)", "Bader_charge_e": -0.13}], "atoms_within_3.5_Å_of_the_moving_H_xyz": "H 0.00 0.00 0.00; O -0.39 -1.15 0.91; In 0.19 0.36 -1.74; In -0.08 1.07 1.67; O 0.69 -1.78 -1.86; In 1.24 -2.38 0.08; Ga -2.05 -1.97 0.49; O -2.05 1.55 1.61; O -1.59 -0.21 -2.75; O -3.17 -0.63 -0.16; O 0.69 0.16 3.39", "imaginary_wavenumber_cm⁻¹": 1002}, "end": {"hydrogen_is": "a hydroxyl", "hydrogen": [{"nearest_O_Å": 0.992, "next_O_Å": 1.72, "between_those_O_Å": 2.63, "nearest_O's_metals": "Ga at 1.90 Å (4 O), In at 2.21 Å (6 O)", "Bader_charge_e": 0.62}], "trapped_electrons": {"in_a_bond_whose_level_is_mixed_with_r²SCAN's_highest_valence_state,_or_lies_under_it": "In with 3 O (and gains 0.65 e), In with 3 O (and gains 0.48 e)", "closest_of_those_metals": "In–In at 2.82 Å, against 3.21 in the perfect film"}}, "end_over_the_start_eV": {"r²SCAN": -0.94, "HSE06": -1.06, "DD-PBE0": -1.05, "HISS": -0.96, "HSE06, relaxed": -1.06}, "barrier_eV": {"r²SCAN": 1.33, "HSE06": 1.38, "DD-PBE0": 1.42, "HISS": 1.56, "HSE06, relaxed": 1.38}, "barrier's_range_across_methods": {"eV": 0.23, "percent_of_their_mean": 16}, "zero-point_change_eV": -0.04, "rates": {"100 °C": {"prefactor_THz": 40.0, "log10_of_the_rate_per_second": {"r²SCAN": -4.3, "HSE06": -5.1, "DD-PBE0": -5.6, "HISS": -7.4, "HSE06, relaxed": -5.1}, "range_in_decades": 3.1, "H's_rate_over_D's": 2.2}, "250 °C": {"prefactor_THz": 25.0, "log10_of_the_rate_per_second": {"r²SCAN": 0.6, "HSE06": 0.1, "DD-PBE0": -0.3, "HISS": -1.6, "HSE06, relaxed": 0.1}, "range_in_decades": 2.2, "H's_rate_over_D's": 1.7}, "400 °C": {"prefactor_THz": 21.0, "log10_of_the_rate_per_second": {"r²SCAN": 3.4, "HSE06": 3.0, "DD-PBE0": 2.7, "HISS": 1.7, "HSE06, relaxed": 3.0}, "range_in_decades": 1.7, "H's_rate_over_D's": 1.5}}}]}], "note_on_the_runs": "A run of rough relaxations has up to four, with the time of all and the steps of the longest.", "run_times": ["rough r²SCAN relaxations of a search, in our DFT code, 15 runs (168 atoms): 222 to 555 s each on 8 vCPUs (AMD EPYC).", "rough r²SCAN bands, with their saddles and descents, in our DFT code, 33 runs (168 atoms): 158 to 1,465 s each on 8 vCPUs (AMD EPYC, Intel Xeon).", "r²SCAN saddle search and single point, in our DFT code, 3 runs (168 atoms): 269 to 272 s each on 8 vCPUs (AMD EPYC).", "single points in HSE06, DD-PBE0, HISS, with the search for lower states, in our DFT code, 6 runs (168 atoms): 37 to 38 s each on one H200.", "HSE06 saddle search and single point, in our DFT code, 3 runs (168 atoms): 27 to 33 s each on one H200.", "r²SCAN relaxation and single point, in our DFT code, 3 runs (168 atoms): 220 to 247 s each on 8 vCPUs (AMD EPYC).", "HSE06 relaxation and single point, in our DFT code, 3 runs (168 atoms): 22 to 28 s each on one H200.", "the whole cell's rough r²SCAN force constants, by finite differences, in our DFT code, 4 runs (168 atoms): 169 to 196 s each on one H200."]}